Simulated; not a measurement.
{"series": "Adsorption of single atoms on fluorinated α-Al₂O₃(1-102), with 8.2 terminal F and 8.2 bridging F per nm²", "what_changes": "the element", "about": "These values are gathered from the members' own records, and the series may have further members that aren't given here. A pair of members is compared in the methods that have both. The methods disagree on it if two put it in opposite orders, each by more than any stated margin, and it's otherwise too close to tell if one is within that margin. Signs are counted likewise. A percentage is null where the mean size is within the margin. Agreement between methods doesn't show that they're right.", "quantities": [{"quantity": "adsorption energy, in eV", "methods_and_checks": ["Plane-wave PAW DFT, with one adsorbate in a periodic slab's cell. A learned potential proposed the poses, r²SCAN+rVV10 relaxed the best, and the other functionals took its lowest structure, which they relaxed again on metals and left as it was elsewhere, so another form may be lower in them. Each value is for the lowest structure found in which the adsorbate stays whole, counted from the clean slab and the free adsorbate, and is negative for binding. A member that reacted in every start, or in effect in its lowest structure, is missing. Reactions weren't searched for and no barrier was calculated, so a member with no remark on a lower product may be only metastable too. Members can also differ in their cell, as each one's coverage shows, and unlike surfaces in their slab's thickness and in how fully they're ended."], "members": [{"member": "H", "note": "0.8 per nm²; no bond to the surface; counted from a metastable form of the clean slab; its class is unchecked against measurements", "r²SCAN+rVV10": -0.07, "rev-vdW-DF2": -0.07, "RPBE-D3": -0.05, "HSE06-D3": -0.02, "ωB97M-V": 0.04}, {"member": "N", "note": "0.8 per nm²; no bond to the surface; counted from a metastable form of the clean slab; its class is unchecked against measurements", "r²SCAN+rVV10": -0.09, "rev-vdW-DF2": -0.08, "RPBE-D3": -0.07, "HSE06-D3": -0.06, "ωB97M-V": -0.07}, {"member": "O", "note": "0.8 per nm²; O bonded to the surface's Al at 1.75 Å, with 3 Al–O and 3 Al–F bonds of the slab opened, reaching below the outermost atoms; counted from a metastable form of the clean slab; its class is unchecked against measurements; its own record has a doubt", "r²SCAN+rVV10": -0.71, "rev-vdW-DF2": -1.14, "RPBE-D3": -0.93, "HSE06-D3": 0.01}, {"member": "F", "note": "0.8 per nm²; F bonded to the surface's Al at 1.63 Å, with 3 Al–F bonds of the slab opened, reaching below the outermost atoms; counted from another form of the clean slab, 0.41 eV below its first in r²SCAN+rVV10; counted from a metastable form of the clean slab; its class is unchecked against measurements; its own record has a doubt", "r²SCAN+rVV10": -2.39, "rev-vdW-DF2": -2.71, "RPBE-D3": -2.6, "HSE06-D3": -2.0}, {"member": "Cl", "note": "0.8 per nm²; Cl bonded to the surface's Al at 2.31 Å, with 2 Al–O and 1 Al–F bonds of the slab opened; counted from a metastable form of the clean slab; its class is unchecked against measurements", "r²SCAN+rVV10": -0.85, "rev-vdW-DF2": -0.83, "RPBE-D3": -0.67, "HSE06-D3": -0.65, "ωB97M-V": -0.57}], "agreement": {"margin": 0.05, "all methods": {"on_each_member's_sign": {"agree": 3, "disagree": 0, "too_close_to_tell": 2}, "on_each_pair's_order": {"agree": 6, "disagree": 2, "too_close_to_tell": 2}}, "rev-vdW-DF2 against r²SCAN+rVV10": {"on_each_member's_sign": {"agree": 5, "disagree": 0}, "on_each_pair's_order": {"agree": 8, "disagree": 1, "too_close_to_tell": 1}, "mean_difference": -0.144, "mean_absolute_difference_as_percent_of_the_mean_size": 19.0, "mean_absolute_difference_in_changes_between_members_as_percent_of_their_mean_size": 22.8}, "RPBE-D3 against r²SCAN+rVV10": {"on_each_member's_sign": {"agree": 4, "disagree": 0, "too_close_to_tell": 1}, "on_each_pair's_order": {"agree": 8, "disagree": 1, "too_close_to_tell": 1}, "mean_difference": -0.042, "mean_absolute_difference_as_percent_of_the_mean_size": 15.8, "mean_absolute_difference_in_changes_between_members_as_percent_of_their_mean_size": 19.1}, "HSE06-D3 against r²SCAN+rVV10": {"on_each_member's_sign": {"agree": 3, "disagree": 0, "too_close_to_tell": 2}, "on_each_pair's_order": {"agree": 7, "disagree": 1, "too_close_to_tell": 2}, "mean_difference": 0.278, "mean_absolute_difference_as_percent_of_the_mean_size": 33.8, "mean_absolute_difference_in_changes_between_members_as_percent_of_their_mean_size": 31.9}, "ωB97M-V against r²SCAN+rVV10": {"on_each_member's_sign": {"agree": 2, "disagree": 0, "too_close_to_tell": 1}, "on_each_pair's_order": {"agree": 2, "disagree": 0, "too_close_to_tell": 1}, "mean_difference": 0.137, "mean_absolute_difference_as_percent_of_the_mean_size": 40.6, "mean_absolute_difference_in_changes_between_members_as_percent_of_their_mean_size": 33.3}}}]}